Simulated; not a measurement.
{"property": "local vibrational modes of a defect", "host": "hafnon, HfSiO₄", "formula": "HfSiO4", "defect": "N on a site of O paired with a vacancy of O", "symbol": "N_O–v_O", "charge": "+3", "space_group_of_the_host": "I4_1/amd", "series": ["Local modes of N on a site of O paired with another defect, in hafnon, HfSiO₄", "Local modes of N_O–v_O in hafnon, HfSiO₄, by charge", "Local modes of N_O–v_O(+3) across hosts"], "method": "Every value is calculated by DFT, and not measured, in the plane-wave PAW program VASP 6.6.1, and is in the meta-GGA r²SCAN unless it's under another method's name. The cell has 96 sites, on the lattice of r²SCAN in our DFT code, with one mean-value k-point, a cutoff of 500 eV and the PAW files Hf_sv_GW, N_GW_new, O_GW_new and Si. Its charge has a uniform background, and its forces no correction for that. Each run began with a rough one in PBEsol, from neutral atoms, whose mismatch in charge can set off a BRMIX warning there. The form and spin that it starts from were the lowest at this charge in HSE06, in a search of many sites, shapes and spins in our DFT code, on an earlier build, in which this charge is stable for some Fermi levels. That leaves out states whose carrier spreads into the host's bands. Such a search misses a lower form in about 4% of cases. r²SCAN relaxed that start, and moved the light atom (N#1) by ±0.02 Å along three axes. The other force constants began as the perfect supercell's in r²SCAN, with guessed springs for new bonds. Those that a local mode needs were then calculated, by further moves along it, until at least 95% of it lay along calculated moves. That analysis is by our own code. To compare methods, the screened hybrid HSE06 and the GGAs PBEsol and RPBE were each set to relax the defect in that cell, and to move it there along the highest of those modes, up to three (only the highest of a degenerate set), allowing for a small change in their shape. All keep that one lattice. Each method's own would change its values. There is no dispersion term, spin–orbit coupling, temperature or zero-point expansion of the lattice.", "lab_check": "For modes of heavier atoms, r²SCAN passed a check against 45 measured lines in semiconductors, with none in an oxide. It found no mode for one. Its harmonic values of the rest were 2.0% off on average and 9% at worst, and its changes between defects in one host were 8% off, with the right sign in 269 of the 270 that were over 3%. HSE06 was about 2% off, and PBEsol and RPBE 3 to 4% too low. Over both H and heavier atoms, 45 isotope shifts were 4.6% off. Most of the measured lines were read in abstracts, reviews and tables, and no mode in a gap of the host's bands was among them.", "known_error": "In 95 defects in oxides, nitrides and other crystals with wide gaps, a cell of about twice this size changed local modes by 0.5% on average and 2.6% at most, but for one that relaxed otherwise. A 2×2×2 k-mesh changed those of about 120 defects by 0.2% on average and 3% at most. Harder PAW files at 950 eV changed 115 defects' modes by 0.5% on average and 7% at most. Moving every atom changed three defects' by at most 0.2%. A mode near a band's edge can count as local in one cell and not in another, and one can be missed if it's weakly localised, above all in a gap, or if it lies mostly on a displaced neighbour. Under 1,000 cm⁻¹ HSE06's values, which come from its forces, are now and then rough. ", "definitions": "A local mode here lies outside the perfect crystal's phonon bands (over 1% above their top, or in a gap and 2.5% clear of them), and has at least 30% of its kinetic energy on the light atoms and their neighbours. The defect's other atoms may have modes of their own, which are given apart, and only where they were calculated and lie over 2% above the bands. The point group is that of the atoms within about 3 Å of the defect, to 0.05 Å. Modes that it makes degenerate are given as one, at their mean, since the cell's shape and its k-points can split them, and can lower the point group too. Wavenumbers are harmonic unless they're called anharmonic, and are for each element's commonest isotope. Whether a mode shows in infrared absorption or Raman scattering isn't calculated. A light atom's force constants and own wavenumbers are with every other atom held, along its three principal axes, and aren't lines of a spectrum. Its quartiles are those of the wavenumbers among which its kinetic energy along that axis is shared once all atoms move. Inside the host's bands these are rough, since they rest mostly on the perfect crystal's force constants, and are no sharp lines. A small v is a vacancy.", "notes": ["In the search this charge was not stable in r²SCAN, so it may not occur in equilibrium."], "structure_in_r²SCAN": {"shape": "One N lies 0.51 Å from a 3-fold site of O, with 1 O at 1.57 Å, 1 Si at 1.81 Å and 2 Hf at 2.23 to 2.31 Å. A 3-fold site of O is empty, 2.27 Å from the N. Of the host's other atoms, these have drawn together: Si–O from 3.30 to 1.77 Å.", "point_group": "C1", "atoms_Å": {"N#1": "0.000 0.000 0.000", "O#2": "-1.232 0.676 -0.693", "Si#3": "0.344 1.185 1.323", "Hf#4": "0.574 1.367 -1.667", "Hf#5": "0.350 -2.280 -0.040", "Si#6": "0.408 -2.798 -3.587", "O#7": "0.411 -3.904 -4.966", "Si#8": "-2.787 1.034 -0.007"}, "largest_force_left_eV/Å": 0.009}, "electrons_in_r²SCAN": {"net_spin_μB": 0, "least_gap_within_one_spin_at_the_k_point_eV": 4.05, "energies_of_other_net_spins_above_it_unrelaxed_eV": {"2 μB": 3.47}}, "top_of_the_host's_phonon_bands_in_r²SCAN": "1117 cm⁻¹, from the force constants of a perfect cell of 180 sites. Those lack the long-range field of the longest longitudinal optical waves, which may lie higher, or in a gap. Without that field a gap among the optical bands can also close, and a mode in it then isn't listed.", "local_modes": [{"r²SCAN_wavenumber_cm⁻¹": 772, "degeneracy": 1, "lies": "in the gap between the host's phonon bands, from 681 to 877 cm⁻¹", "motion": "N#1 moves to and fro between O#2 and Si#3, lengthening one distance as it shortens the other: an asymmetric stretch.", "shares_of_its_kinetic_energy": {"O#2": 0.48, "N#1": 0.29, "Si#3": 0.07, "Si#8": 0.07}, "moves_for_a_longest_of_1": {"N#1": "0.48 0.20 0.64", "O#2": "-0.99 0.16 0.07", "Si#3": "0.00 -0.23 -0.19", "Si#8": "0.26 -0.01 -0.11"}, "changes_of_bonds_with_those_moves": {"N#1–O#2": 1.38, "N#1–Si#3": -0.98, "N#1–Hf#4": 0.24, "N#1–Hf#5": 0.13}, "direction_of_N#1's_move": "39° from the c axis", "isotopes_in_r²SCAN": [{"change": "¹⁵N in place of ¹⁴N at N#1", "wavenumber_cm⁻¹": 766, "shift_cm⁻¹": -6.2}, {"change": "¹⁸O in place of ¹⁶O at O#2", "wavenumber_cm⁻¹": 744, "shift_cm⁻¹": -28.5}], "by_method_cm⁻¹": {"r²SCAN": 772, "HSE06": 830, "PBEsol": 777, "RPBE": 755}, "methods'_range_as_%_of_their_mean": 9.6}, {"r²SCAN_wavenumber_cm⁻¹": 759, "degeneracy": 1, "lies": "in the gap between the host's phonon bands, from 681 to 877 cm⁻¹", "shares_of_its_kinetic_energy": {"N#1": 0.66, "Si#3": 0.14, "O#2": 0.11}, "moves_for_a_longest_of_1": {"N#1": "0.05 -0.97 -0.25", "O#2": "-0.36 0.12 0.08", "Si#3": "-0.01 0.32 0.08", "Si#8": "0.09 0.00 -0.02"}, "changes_of_bonds_with_those_moves": {"N#1–O#2": 0.64, "N#1–Si#3": 1.07, "N#1–Hf#4": 0.4, "N#1–Hf#5": -0.97}, "direction_of_N#1's_move": "76° from the c axis", "isotopes_in_r²SCAN": [{"change": "¹⁵N in place of ¹⁴N at N#1", "wavenumber_cm⁻¹": 741, "shift_cm⁻¹": -17.5}], "by_method_cm⁻¹": {"r²SCAN": 759, "HSE06": 769, "PBEsol": 745, "RPBE": 762}, "methods'_range_as_%_of_their_mean": 3.1}], "light_atoms_in_r²SCAN": [{"atom": "N#1", "neighbours_Å": {"O#2": 1.567, "Si#3": 1.809, "Hf#4": 2.231, "Hf#5": 2.307}, "principal_axes": [{"axis": "0.07 0.94 0.33", "force_constant_eV/Å²": 25.8, "own_wavenumber_cm⁻¹": 708, "quartiles_cm⁻¹": [760, 760, 760]}, {"axis": "-0.46 0.32 -0.82", "force_constant_eV/Å²": 17.2, "own_wavenumber_cm⁻¹": 577, "quartiles_cm⁻¹": [380, 600, 660]}, {"axis": "0.88 0.10 -0.46", "force_constant_eV/Å²": 11.0, "own_wavenumber_cm⁻¹": 463, "quartiles_cm⁻¹": [370, 480, 520]}]}], "bonds_by_method_Å": {"N#1–O#2": {"r²SCAN": 1.567, "HSE06": 1.523, "PBEsol": 1.537, "RPBE": 1.565}}, "host_crystal": {"primitive_cell_Å": ["3.2906 3.2906 2.9854", "-3.2906 -3.2906 2.9854", "3.2906 -3.2906 -2.9854"], "supercell_matrices": {"96 sites": [[-2, 0, 0], [0, 0, -2], [-2, -2, -2]]}}, "run_times": ["r²SCAN relaxation, force constants and local modes, in VASP, in the small cell (95 atoms): 7,513 s on 16 vCPUs (AMD EPYC).", "HSE06 relaxation and displacements, in VASP, in the small cell (95 atoms): 4,619 s on 32 vCPUs (AMD EPYC).", "PBEsol relaxation and displacements, in VASP, in the small cell (95 atoms): 829 s on 16 vCPUs (AMD EPYC).", "RPBE relaxation and displacements, in VASP, in the small cell (95 atoms): 1,064 s on 16 vCPUs (AMD EPYC).", "r²SCAN single point at another spin, in VASP, in the small cell (95 atoms): 236 s on 16 vCPUs (Intel Xeon)."]}